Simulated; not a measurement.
{"material": "P6₃/mmc Zr(10-10) on I222 Ag₂BaSnSe₄(010)", "family": "metals on semiconductors and insulators", "design": {"substrate": "Ag2BaSnSe4", "film": "Zr", "fit": 1}, "method": "One abrupt interface between two stoichiometric slabs in vacuum, at 0 K, with the film strained to the substrate. Indices are on the axes of each space group's standard setting. Each crystal was relaxed beforehand in r²SCAN+rVV10 in VASP. The learned potential PET-MAD ranked its faces and endings, and with D3 chose the arrangement, and but for magnetic metals and some other magnets set the film's thinning and inner displacements and each slab's far face, which DFT holds as they are. r²SCAN+rVV10 in our DFT code (PAW, 480 eV, dipole correction) relaxed up to 6 Å on each side of the interface, and the same atoms of each slab alone, for up to three pairs of endings. The values are those of the pair with the highest work of separation less the cost of its two cuts, which is the potential's less what the bare slabs gain in DFT. Band edges are those of the unstrained bulk crystals in HSE06, plus any spin–orbit shift from r²SCAN in VASP, lined up by the atoms' potentials in each slab's middle, and followed to the interface along any field there.", "check_against_measurements": {"summary": "The barriers were compared with published measurements on 249 pairs, whatever face was measured and with a pair's two barriers related by its measured gap, and were 0.45 eV off for electrons and 0.53 for holes (root mean square), with the largest misses on wide gaps. Their differences between two substrates under one metal beat predicting none, though for electrons only narrowly without the gaps of over 5 eV, but those between two metals on one substrate didn't: they were 0.44 eV off against 0.38, though 70% of those measured at 0.2 eV or more had the right sign. The works were compared with those of 62 pairs, mostly from liquid drops on ceramics or glass and then raised by 28% (the median by which the solid metals' calculated surface energies exceed their liquids' measured surface tensions), and were 0.76 J/m² too high on average, most of all on nitrides, SiC and diamond, and their differences were worse than predicting none (1.04 against 0.54 J/m²). The dipole is unchecked. Where two metals' barriers were calculated to differ by 0.65 eV or more, the measured difference was typically a third of that, so a ranking of metals is the calculation's, and may not hold in real contacts. The 25 electron barriers that were calculated at 0.6 eV or less, with 1.5 eV or more for holes, were 0.5 eV too low on average. About a fifth of the library was added after this comparison: most of its magnets, ordered alloys and semimetals, every crystal of over 24 atoms, and those with Pr, Nd or a noble gas. Eleven electron barriers with those metals, seven of them Cr's, were then 0.77 eV off, or 0.43 without Cr on BN, which was 2.2 eV too low. Three more were stopped unfinished.", "properties": {"electron barrier": {"bar": "missed, with an error in a change of substrate of 0.63 eV, against a bar of 0.40 and 1.31 for predicting no change", "least_change_taken_as_resolved": "0.65 eV"}, "hole barrier": {"bar": "missed, with an error in a change of substrate of 0.80 eV, against a bar of 0.40 and 1.71 for predicting no change", "least_change_taken_as_resolved": "0.8 eV"}}, "failed": {"a barrier's change between two metals on one substrate": "an error of 0.44 eV, against a bar of 0.40 and 0.38 for predicting no change", "work of separation": "an error in a change of 1.04 J/m², against a bar of 0.45 and 0.54 for predicting no change"}}, "known_limit": "Against measurements of liquid metals on crystals with a gap, this method's works of separation did worse than predicting no change. They are those of ideal, clean faces, and can be many times the measured ones, above all on diamond, SiC and nitrides.", "warnings": ["Nothing tests how far the two crystals would react in time, or whether this interface could be grown. Other faces, endings or oxygen contents can give very different values."], "caution": "Some of these results are doubtful; see the notes after them.", "substrate": {"formula": "Ag2BaSnSe4", "space_group": "I222", "lattice_lengths_A": [7.139, 7.479, 8.349], "face": "(010)", "cells_in_the_ending": 1, "outer_planes_before_relaxing": "Se₂, Ag₂BaSn at 1.5 Å, Se₂ at 3.0 Å", "on_the_relaxed_bare_face": "each element's outermost atom lies at a depth of 0.0 Å for Se, 1.4 Å for Sn, 1.6 Å for Ag and 1.7 Å for Ba", "hse06_gap_eV": 0.87, "r2scan_rvv10_gap_without_spin_orbit_coupling_eV": 0.39, "spin_orbit_coupling_included": true, "bare_ionisation_energy_eV": 5.06, "bare_electron_affinity_eV": 4.19}, "film": {"formula": "Zr", "space_group": "P6_3/mmc", "lattice_lengths_A": [3.236, 3.236, 5.14], "face": "(10-10)", "cells_in_the_ending": 1, "outer_planes_before_relaxing": "Zr, Zr at 0.9 Å, Zr at 2.8 Å", "note": "The lattice lengths are the unstrained crystal's, and the bare levels the strained film's.", "bare_work_function_eV": 3.83}, "fit": "7 cells of Zr(10-10) on 2 of Ag₂BaSnSe₄(010), with [1-21-1] along [10-1], in 119.2 Å² and 166 atoms; the film is strained by +2.9% and −0.5% in the plane and −0.8% along its normal", "values": {"electron_barrier_eV": 0.29, "hole_barrier_eV": 0.58, "work_of_separation_J_per_m2": 2.6, "shortest_distance_across_A": 2.63, "interface_dipole_eV": -0.64}, "standard_errors": {}, "definitions": {"electron_barrier_eV": "The substrate's conduction edge less the Fermi level.", "hole_barrier_eV": "The Fermi level less the substrate's valence edge.", "work_of_separation_J_per_m2": "The energy to part the interface into two relaxed slabs, with the film still strained.", "shortest_distance_across_A": "The shortest distance between an atom of the substrate and one of the film.", "interface_dipole_eV": "How far joining raises the film's levels against the substrate's, from where a common vacuum level puts them."}, "search": ["the learned potential PET-MAD, with D3's dispersion, relaxed 32 placings, and has a work of separation of 2.62 J/m² for this one", "Ag₂BaSnSe₄ ends, before relaxing and in one cell of its face, in Se₂, Ag₂BaSn at 1.5 Å, Se₂ at 3.0 Å", "Zr ends, before relaxing and in one cell of its face, in Zr, Zr at 0.9 Å, Zr at 2.8 Å"], "other_endings": [], "bonding": "shortest distance across 2.63 Å (Zr–Se, the film's atom first); contacts within 1.17 times their covalent radii and 0.7 Å of both atoms' shortest: Zr–Se 13.4 per nm² at 2.63–2.94 Å, Zr–Sn 4.2 per nm² at 2.71–3.16 Å, Zr–Ag 10.9 per nm² at 2.85–3.33 Å", "structure": {"cell_A": [[7.139, 8.349, 0.0], [-7.139, 8.349, 0.0], [0.0, 0.0, 48.0]], "symbols": "Se Se Ag Ag Ba Sn Se Se Se Se Ag Ag Ba Sn Se Se Se Se Ag Ag Ba Sn Se Se Se Se Ag Ag Ba Sn Se Se Se Se Ag Ag Ba Sn Se Se Se Se Ag Ag Ba Sn Se Se Se Se Ag Ag Ba Sn Se Se Se Se Ag Ag Ba Sn Se Se Se Se Ag Ag Ba Sn Se Se Se Se Ag Ag Ba Sn Se Se Se Se Ag Ag Ba Sn Se Se Se Se Ag Ag Ba Sn Se Se Zr Zr Zr Zr Zr Zr Zr Zr Zr Zr Zr Zr Zr Zr Zr Zr Zr Zr Zr Zr Zr Zr Zr Zr Zr Zr Zr Zr Zr Zr Zr Zr Zr Zr Zr Zr Zr Zr Zr Zr Zr Zr Zr Zr Zr Zr Zr Zr Zr Zr Zr Zr Zr Zr Zr Zr Zr Zr Zr Zr Zr Zr Zr Zr Zr Zr Zr Zr Zr Zr", "substrate_atoms": 96, "positions_from_the_learned_potential_A": [[1.4, 6.73, 6.56], [-1.39, 9.96, 6.55], [-3.4, 9.8, 8.09], [3.41, 6.89, 8.09], [0.0, 4.17, 8.2], [-7.13, 8.35, 7.92], [5.6, 6.92, 9.42], [-5.59, 9.78, 9.42], [-2.1, 11.06, 10.38], [2.1, 5.64, 10.38], [0.0, 5.67, 11.83], [0.0, 2.68, 11.83], [-3.57, 8.35, 11.83], [3.57, 4.17, 11.83], [2.1, 2.72, 13.31], [-2.1, 13.98, 13.31], [1.46, 6.9, 14.09], [-1.46, 9.8, 14.09], [-3.57, 9.84, 15.57], [3.57, 6.86, 15.57], [0.0, 4.17, 15.57], [0.0, 0.0, 15.57], [5.67, 6.9, 17.05], [-5.67, 9.8, 17.05], [-2.1, 11.07, 17.83], [2.1, 5.63, 17.83], [0.0, 5.67, 19.31], [0.0, 2.68, 19.31], [-3.57, 8.35, 19.31], [3.57, 4.17, 19.31], [2.1, 2.72, 20.79], [-2.1, 13.98, 20.79], [1.46, 6.9, 21.57], [-1.46, 9.8, 21.57], [-3.46, 10.0, 23.21], [3.6, 6.58, 23.08], [0.05, 4.24, 23.07], [-0.03, 16.66, 23.05], [-1.3, 15.05, 24.52], [-5.74, 9.93, 24.46], [-1.9, 10.91, 25.52], [2.12, 5.5, 25.47], [-0.22, 12.36, 27.39], [-1.61, 10.15, 28.2], [-3.84, 8.25, 26.45], [-3.61, 12.22, 27.06], [-6.92, 8.11, 28.42], [4.05, 6.86, 28.74], [-5.74, 6.73, 6.56], [5.75, 9.96, 6.55], [3.74, 9.8, 8.09], [-3.73, 6.89, 8.09], [0.0, 12.52, 8.2], [0.0, 8.35, 7.92], [-1.54, 6.92, 9.42], [1.55, 9.78, 9.42], [-2.1, 2.71, 10.38], [2.1, 13.99, 10.38], [0.0, 14.02, 11.83], [-0.0, 11.03, 11.83], [3.57, 8.35, 11.83], [-3.57, 4.17, 11.83], [2.1, 11.07, 13.31], [-2.1, 5.63, 13.31], [-5.67, 6.9, 14.09], [5.67, 9.8, 14.09], [3.57, 9.84, 15.57], [-3.57, 6.86, 15.57], [0.0, 12.52, 15.57], [0.0, 8.35, 15.57], [-1.46, 6.9, 17.05], [1.46, 9.8, 17.05], [-2.1, 2.72, 17.83], [2.1, 13.98, 17.83], [0.0, 14.02, 19.31], [0.0, 11.03, 19.31], [3.57, 8.35, 19.31], [-3.57, 4.17, 19.31], [2.1, 11.07, 20.79], [-2.1, 5.63, 20.79], [-5.67, 6.9, 21.57], [5.67, 9.8, 21.57], [3.44, 9.7, 22.8], [-3.5, 6.97, 22.9], [-0.03, 12.48, 23.01], [-0.03, 8.33, 23.05], [-1.53, 6.84, 24.49], [1.45, 9.93, 24.37], [-1.66, 2.61, 26.66], [1.96, 13.61, 26.56], [0.99, 5.33, 28.03], [1.0, 2.68, 26.95], [3.59, 8.35, 26.03], [3.69, 12.3, 28.19], [1.29, 9.6, 27.98], [-1.39, 6.53, 27.95], [-0.46, 5.06, 41.45], [0.05, 8.05, 40.69], [1.07, 5.68, 38.84], [1.58, 8.66, 38.03], [-0.45, 5.08, 36.13], [0.06, 8.06, 35.23], [1.07, 5.66, 33.36], [1.57, 8.75, 32.38], [-0.62, 4.95, 30.43], [0.04, 7.99, 29.69], [-5.56, 8.64, 41.45], [2.09, 3.28, 40.69], [-4.03, 9.25, 38.84], [-3.52, 12.24, 38.03], [-5.55, 8.66, 36.13], [2.1, 3.29, 35.23], [-4.02, 9.25, 33.4], [-3.52, 12.22, 32.44], [-5.51, 8.69, 30.65], [2.24, 3.15, 29.68], [3.62, 12.22, 41.45], [-3.01, 6.86, 40.69], [-1.99, 4.48, 38.84], [-1.48, 7.47, 38.03], [3.62, 12.23, 36.13], [-3.0, 6.87, 35.23], [-2.0, 4.5, 33.4], [-1.41, 7.37, 32.48], [3.5, 12.22, 30.91], [-3.04, 6.83, 29.96], [5.66, 7.44, 41.45], [-0.97, 2.09, 40.69], [0.05, 16.41, 38.84], [0.56, 2.7, 38.03], [5.66, 7.46, 36.13], [-0.96, 2.1, 35.23], [0.04, 16.41, 33.41], [0.53, 2.7, 32.35], [5.81, 7.51, 30.64], [-0.95, 2.08, 29.29], [0.56, 11.02, 41.45], [1.07, 14.01, 40.69], [2.09, 11.64, 38.84], [-4.54, 6.27, 38.03], [0.57, 11.04, 36.13], [1.08, 14.02, 35.23], [2.07, 11.62, 33.44], [-4.66, 6.31, 32.49], [0.6, 11.11, 30.22], [1.2, 14.08, 29.27], [2.6, 6.25, 41.45], [3.11, 9.24, 40.69], [4.13, 6.87, 38.84], [4.64, 9.85, 38.03], [2.6, 6.27, 36.13], [3.12, 9.25, 35.23], [4.12, 6.87, 33.27], [4.75, 9.85, 32.44], [2.38, 6.17, 30.67], [3.17, 9.25, 29.82], [-2.5, 9.83, 41.45], [-1.99, 12.82, 40.69], [-0.97, 10.45, 38.84], [-0.46, 13.43, 38.03], [-2.49, 9.85, 36.13], [-1.98, 12.83, 35.23], [-0.96, 10.47, 33.34], [-0.38, 13.39, 32.31], [-2.46, 9.78, 30.82], [-2.07, 12.84, 29.68]], "relaxed_positions_A": [[1.4, 6.73, 6.56], [-1.39, 9.96, 6.55], [-3.4, 9.8, 8.09], [3.41, 6.89, 8.09], [0.0, 4.17, 8.2], [-7.13, 8.35, 7.92], [5.6, 6.92, 9.42], [-5.59, 9.78, 9.42], [-2.1, 11.06, 10.38], [2.1, 5.64, 10.38], [0.0, 5.67, 11.83], [0.0, 2.68, 11.83], [-3.57, 8.35, 11.83], [3.57, 4.17, 11.83], [2.1, 2.72, 13.31], [-2.1, 13.98, 13.31], [1.46, 6.9, 14.09], [-1.46, 9.8, 14.09], [-3.57, 9.84, 15.57], [3.57, 6.86, 15.57], [0.0, 4.17, 15.57], [0.0, 0.0, 15.57], [5.67, 6.9, 17.05], [-5.67, 9.8, 17.05], [-2.1, 11.07, 17.83], [2.1, 5.63, 17.83], [0.0, 5.67, 19.31], [0.0, 2.68, 19.31], [-3.57, 8.35, 19.31], [3.57, 4.17, 19.31], [2.1, 2.72, 20.79], [-2.1, 13.98, 20.79], [1.46, 6.9, 21.57], [-1.46, 9.8, 21.57], [-3.44, 10.01, 23.25], [3.56, 6.5, 23.12], [0.03, 4.24, 23.12], [-0.02, 16.68, 23.05], [-1.31, 15.05, 24.5], [-5.74, 9.92, 24.47], [-1.94, 10.88, 25.45], [2.18, 5.51, 25.39], [-0.36, 12.58, 27.29], [-1.49, 10.21, 28.14], [-3.89, 8.31, 26.55], [-3.54, 12.27, 27.02], [-6.89, 8.18, 28.47], [4.05, 6.92, 28.8], [-5.74, 6.73, 6.56], [5.75, 9.96, 6.55], [3.74, 9.8, 8.09], [-3.73, 6.89, 8.09], [0.0, 12.52, 8.2], [0.0, 8.35, 7.92], [-1.54, 6.92, 9.42], [1.55, 9.78, 9.42], [-2.1, 2.71, 10.38], [2.1, 13.99, 10.38], [0.0, 14.02, 11.83], [0.0, 11.03, 11.83], [3.57, 8.35, 11.83], [-3.57, 4.17, 11.83], [2.1, 11.07, 13.31], [-2.1, 5.63, 13.31], [-5.67, 6.9, 14.09], [5.67, 9.8, 14.09], [3.57, 9.84, 15.57], [-3.57, 6.86, 15.57], [0.0, 12.52, 15.57], [0.0, 8.35, 15.57], [-1.46, 6.9, 17.05], [1.46, 9.8, 17.05], [-2.1, 2.72, 17.83], [2.1, 13.98, 17.83], [0.0, 14.02, 19.31], [0.0, 11.03, 19.31], [3.57, 8.35, 19.31], [-3.57, 4.17, 19.31], [2.1, 11.07, 20.79], [-2.1, 5.63, 20.79], [-5.67, 6.9, 21.57], [5.67, 9.8, 21.57], [3.45, 9.66, 22.78], [-3.51, 7.0, 22.9], [-0.02, 12.46, 23.05], [-0.04, 8.32, 23.06], [-1.55, 6.87, 24.5], [1.47, 9.89, 24.37], [-1.62, 2.72, 26.57], [1.99, 13.56, 26.51], [1.12, 5.49, 28.02], [1.02, 2.85, 26.94], [3.66, 8.39, 26.08], [3.66, 12.25, 28.19], [1.3, 9.53, 28.0], [-1.33, 6.6, 27.98], [-0.45, 5.05, 41.45], [0.05, 8.04, 40.69], [1.08, 5.67, 38.84], [1.58, 8.65, 38.03], [-0.45, 5.07, 36.13], [0.06, 8.05, 35.23], [1.08, 5.68, 33.38], [1.55, 8.8, 32.42], [-0.61, 4.96, 30.32], [0.02, 8.05, 29.83], [-5.55, 8.63, 41.45], [2.09, 3.27, 40.69], [-4.02, 9.25, 38.84], [-3.51, 12.23, 38.03], [-5.55, 8.65, 36.13], [2.1, 3.28, 35.23], [-4.01, 9.24, 33.38], [-3.53, 12.21, 32.45], [-5.47, 8.73, 30.72], [2.25, 3.17, 29.66], [3.63, 12.21, 41.45], [-3.01, 6.85, 40.69], [-1.98, 4.48, 38.84], [-1.47, 7.46, 38.03], [3.63, 12.23, 36.13], [-3.0, 6.86, 35.23], [-2.01, 4.5, 33.4], [-1.43, 7.36, 32.47], [3.55, 12.22, 30.9], [-3.05, 6.78, 29.96], [5.66, 7.44, 41.45], [-0.97, 2.08, 40.69], [0.06, 16.4, 38.84], [0.57, 2.69, 38.03], [5.67, 7.46, 36.13], [-0.96, 2.09, 35.23], [0.08, 16.4, 33.41], [0.54, 2.74, 32.37], [5.83, 7.5, 30.69], [-1.09, 2.11, 29.21], [0.57, 11.02, 41.45], [1.07, 14.01, 40.69], [2.1, 11.63, 38.84], [-4.53, 6.27, 38.03], [0.57, 11.04, 36.13], [1.08, 14.02, 35.23], [2.12, 11.6, 33.42], [-4.7, 6.27, 32.45], [0.61, 11.18, 30.11], [1.32, 14.11, 29.2], [2.61, 6.25, 41.45], [3.11, 9.24, 40.69], [4.14, 6.86, 38.84], [4.64, 9.85, 38.03], [2.61, 6.26, 36.13], [3.12, 9.25, 35.23], [4.14, 6.87, 33.28], [4.82, 9.85, 32.44], [2.39, 6.17, 30.72], [3.19, 9.32, 29.91], [-2.49, 9.82, 41.45], [-1.99, 12.82, 40.69], [-0.96, 10.44, 38.84], [-0.45, 13.42, 38.03], [-2.49, 9.84, 36.13], [-1.98, 12.82, 35.23], [-0.98, 10.43, 33.33], [-0.39, 13.36, 32.33], [-2.44, 9.82, 30.79], [-2.12, 12.83, 29.67]], "largest_force_eV_per_A": 0.041}, "notes_on_the_results": {"warnings": ["The joined cell has rearranged, moving an atom of Se in Ag₂BaSnSe₄ by 3.4 Å, and another search could end elsewhere.", "The crystals have begun to react or mix, and the values include that. These atoms have lost at least half of their shortest bonds to their own crystal, and are bonded to the other: 2 Sn of Ag₂BaSnSe₄ (from Se to Zr), 3 Se of Ag₂BaSnSe₄ (from Sn to Zr) and 1 Se of Ag₂BaSnSe₄ (from Ag to Zr)."]}, "run_times": ["structure search with the learned potential PET-MAD and D3 (166 atoms): 236 s on 16 vCPUs (AMD EPYC).", "r²SCAN+rVV10 potentials and edges of a bulk crystal in our DFT code (8 atoms): 8 s on 16 vCPUs (AMD EPYC).", "HSE06 band edges of a bulk crystal in our DFT code (8 atoms): 16 s on 16 vCPUs (AMD EPYC).", "r²SCAN+rVV10 relaxation of a slab in our DFT code, 3 runs (70 to 166 atoms): 188 to 2,014 s each on 16 vCPUs (AMD EPYC, Intel Xeon).", "r²SCAN+rVV10 single point of a slab in our DFT code (166 atoms): 280 s on 60 vCPUs (AMD EPYC).", "r²SCAN+rVV10 single point of a slab in our DFT code, 2 runs (70 to 96 atoms): 121 to 241 s each on 16 vCPUs (AMD EPYC)."]}